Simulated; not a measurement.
{"film": "amorphous In–Zn oxide (In:Zn = 1:5)", "defect": "one H in an oxygen vacancy", "series": "Single H atoms in oxygen vacancies in amorphous In–Zn oxide (In:Zn = 1:5), from site to site", "method": "Plane-wave PAW DFT in our DFT code, at the one k-point (¼, ¼, ¼) and at the film's own fixed lattice. r²SCAN found the structures, with the middle of a smooth cutoff at 330 eV in the searches and then at 540 eV. HSE06, DD-PBE0 and HISS are single points at those structures, at 510 eV. DD-PBE0 has 1/ε∞ = 0.253 of exact exchange, by the film's calculated ε∞, and HISS is a double range-separated hybrid. An even number of electrons was relaxed without spin, and then tested for a lower magnetic state in r²SCAN, but in the hybrids only at saddles with a narrow gap. \"HSE06, relaxed\" is no single point, but has each structure converged again in HSE06. At each charge DFT relaxed starting structures about the site, and for a full shell that stayed there a learned potential proposed more. The lowest form at the site was taken, which needn't be the lowest in the cell. Where hops were searched, it then settled, step by step, into any lower minimum that it reaches with its electrons kept, either over less than 0.2 eV or, if that minimum is no hop away, by a way no higher than its lowest hop. Values are for the settled form unless they say otherwise. Only forms with the H on metal were searched, and a hydroxyl beside trapped electrons may lie lower. Further electrons count as the defect's if a metal within 4.2 Å of the H has a good share of them, so their trap may be a new bond beside it. Some starts at −1 moved metals or an O by 1 to 3 Å to make room for one, and how fast such a form arises is unknown. The learned potential followed up only the first round of those starts, and only where that gave a new or lower form. A hop moves an O or H by over 1.5 Å to another site, or changes what an H is bonded to. It keeps any trapped electrons at every minimum and saddle on its way, and in r²SCAN has a barrier back of at least 0.15 eV. Its barrier is r²SCAN's highest saddle over the start, with no zero-point energy or correction for images. Where it has several, those within 0.1 eV of that one were tested too, and some lower ones, as where its prefactor is large. Its rate adds the waiting time over any of them that lengthens the wait by a quarter or more in some method. An untested one may still be the slowest. A rate is along that one way, and counts no time in any minimum but the start. A hop's end may fall further. A single hop may be undone, so these aren't the activation energies of diffusion. Climbing-image nudged elastic bands (NEBs) ran towards the likeliest neighbouring minima. A saddle was sought at each hump, and any that converged was relaxed down both sides, until saddles, or NEBs with no hump, joined the two ends, or a few rounds had run. The lowest hops found are given, with each sort of end in turn. Rates are from harmonic transition-state theory with quantum modes and no thermal expansion, times Skodje and Truhlar's tunnelling factor for a parabolic barrier. A prefactor is one saddle's rate divided by exp(−barrier/kT), so it includes the zero-point energy, which the barrier leaves out. Every method's rate has r²SCAN's prefactor, in which any other mode within 15 cm⁻¹ of zero counts as 15. The modes are the whole cell's, at the lower cutoff. Structures and charges are r²SCAN's. In, Ga and Zn count as bonded to O within 2.65, 2.35 and 2.5 Å, and to H within 2.45, 2.2 and 2.25. A bond to O is broken or made if it passes that by 0.15 Å on both sides. Coordinates are in Å from the O, the vacant site, the H or the middle of two H.", "film's_making": "The film is modelled by 6 cubic, periodic and stoichiometric cells of 150 atoms, with no surface and no hydrogen of their own. A learned potential cooled each from a melt, at 30 K/ps from 1,900 to 700 K, at no pressure. Most compositions were cooled more slowly, but those like this one then tend to crystallise. 2 more of this film's cells were dropped for beginning to crystallise. r²SCAN relaxed the cells to zero pressure, though a cube keeps a shear stress of about 1 GPa, and aged them: it put a vacancy (neutral, and +2) or a proton at each O, or a hydride beside each metal atom, relaxed, undid that and relaxed again, and kept any form that was over 0.04 eV lower with no O–O or metal–metal bond. A wider search can still find lower ones. A sputtered or ALD film isn't made so, and its structure may differ.", "known_errors": "At 34 sites r²SCAN's search was repeated with twice the effort and another seed. Of their 50 lowest barriers, 37 stayed within 0.05 eV. The rest moved by a median of 24%, and three several-fold, mostly as the defect began in another form. At the full cutoff and with opposite finite differences, 12 hops' r²SCAN prefactors moved by 0.08 of a decade (root mean square; 20%), but the harmonic approximation itself wasn't tested. Converged again in cells eight times as large, in r²SCAN at the lower cutoff, 61 barriers moved by 0.10 eV (root mean square; 12% of their mean), and most where the defect rearranges the film widely. Nine more had saddles whose filled level lay over r²SCAN's conduction edge or within 0.3 eV of it, and at least four of those ionised. Even with their electrons kept at the defect, the nine fell by 25% on average (17% in HSE06 at those structures), and two by over 75%. At the same structures, 31 r²SCAN barriers differed in VASP by 0.05 eV (root mean square; 6%). Against the RPA at the same structures, 36 barriers of defects with H were on average 12% lower in r²SCAN, and 7 to 8% in HSE06 and DD-PBE0, while HISS's scattered by 12%. For 24 of bare vacancies, the root mean square difference was 5% in HSE06 and DD-PBE0, 10% in r²SCAN and 14% in HISS.", "lab_check": "We found no measured barrier or rate that is known to be this defect's, so these values are unchecked. Models of films' anneals and transistors' drift that were built on like calculations have missed their tests against measurements.", "cell": {"atoms": "In12 Zn60 O78", "side_Å": 12.24, "film's_density_g/cm³": 5.92}, "site": "cell 2, site 79 (InZn4), an O that was chosen at random, apart from its cell's others", "charges": [{"charge": "+1", "start": {"vacant_O_site_in_the_perfect_film": {"its_metals_(and_how_many_O_each_has)": "Zn at 1.97 Å (3 O), Zn at 2.10 Å (4 O), Zn at 2.11 Å (4 O), Zn at 2.12 Å (4 O), In at 2.29 Å (5 O)", "Bader_charge_e": -1.31, "electron's_potential_energy_over_the_mean_at_O_eV": -0.46}, "hydrogen_is": "H on metal", "hydrogen": [{"nearest_O_Å": 2.54, "its_metals": "Zn at 1.70 Å (3 O), In at 1.98 Å (4 O)", "Bader_charge_e": -0.46}]}, "search": "36 relaxations at neighbouring places, 23 NEBs and 27 saddles", "ionising": "It can give electrons to the conduction band, as it becomes a hydroxyl. In r²SCAN the lowest such way found has its top 1.11 eV over the start. That is only an upper bound, and has no rate, since the band lies well over its true edge at this k-point.", "hops": [{"hop": "H moves among the metals", "saddles_on_the_way": 2, "H_moves_Å": [3.86], "film's_change": {"furthest_move": "O by 1.13 Å", "move_over_0.5_Å": "3 O and 1 Zn", "bonds_broken": "1 In–O and 2 Zn–O", "bonds_made": "3 Zn–O"}, "saddle": {"its_unstable_mode_moves_most": "H", "hydrogen": [{"nearest_O_Å": 2.349, "its_metals": "Zn at 1.65 Å (4 O), Zn at 2.18 Å (4 O)", "Bader_charge_e": -0.43}], "atoms_within_3.5_Å_of_the_moving_H_xyz": "H 0.00 0.00 0.00; Zn -0.97 -0.95 0.94; Zn 0.74 1.42 1.49; Zn -0.01 -1.84 -1.42; O 0.36 0.02 -2.32; O 0.69 -0.39 2.25; Zn 1.84 0.84 -1.33; O -2.28 -0.62 -0.93; O 1.55 2.32 -0.09; O -0.58 -2.82 0.54; In -1.62 0.87 -2.30; O 3.02 -0.19 0.01; O -1.19 1.93 2.01; In 2.34 -1.43 1.57; O -1.17 2.76 -1.53; Zn -1.98 2.76 0.34; O -2.54 -1.13 2.12", "imaginary_wavenumber_cm⁻¹": 269}, "end": {"hydrogen_is": "H on metal", "hydrogen": [{"nearest_O_Å": 2.524, "its_metals": "Zn at 1.64 Å (3 O), In at 2.02 Å (5 O)", "Bader_charge_e": -0.46}]}, "end_over_the_start_eV": {"r²SCAN": 0.83, "HSE06": 0.77, "DD-PBE0": 0.77, "HISS": 0.79, "HSE06, relaxed": 0.77}, "barrier_eV": {"r²SCAN": 1.07, "HSE06": 1.01, "DD-PBE0": 1.01, "HISS": 1.05, "HSE06, relaxed": 1.01}, "barrier's_range_across_methods": {"eV": 0.06, "percent_of_their_mean": 6}, "zero-point_change_eV": -0.02, "other_saddles_that_slow_it": [{"over_r²SCAN's_highest_eV": {"r²SCAN": -0.09, "HSE06": -0.12, "DD-PBE0": -0.12, "HISS": -0.12}, "imaginary_wavenumber_cm⁻¹": 71, "zero-point_change_eV": -0.01, "prefactor_THz": {"100 °C": 5.0, "250 °C": 4.9, "400 °C": 4.9}}], "rates": {"100 °C": {"prefactor_THz": 18.0, "log10_of_the_rate_per_second": {"r²SCAN": -1.3, "HSE06": -0.4, "DD-PBE0": -0.4, "HISS": -1.0, "HSE06, relaxed": -0.4}, "range_in_decades": 0.9, "H's_rate_over_D's": 1.3}, "250 °C": {"prefactor_THz": 18.0, "log10_of_the_rate_per_second": {"r²SCAN": 2.8, "HSE06": 3.4, "DD-PBE0": 3.4, "HISS": 3.0, "HSE06, relaxed": 3.5}, "range_in_decades": 0.7, "H's_rate_over_D's": 1.2}, "400 °C": {"prefactor_THz": 18.0, "log10_of_the_rate_per_second": {"r²SCAN": 5.0, "HSE06": 5.5, "DD-PBE0": 5.5, "HISS": 5.2, "HSE06, relaxed": 5.5}, "range_in_decades": 0.6, "H's_rate_over_D's": 1.2}}, "notes": ["Its rates, and H's over D's (in r²SCAN), count the other saddle given too, while the barrier and the prefactor beside them are those of r²SCAN's highest alone. A height over it is from single points at both saddles, as the search left them, with spin tested only at a narrow gap. Relaxed HSE06 takes HSE06's."]}, {"hop": "from H on metal to a hydroxyl", "saddles_on_the_way": 1, "H_moves_Å": [3.14], "film's_change": {"furthest_move": "Zn by 0.99 Å", "move_over_0.5_Å": "2 Zn", "bonds_broken": "2 Zn–O"}, "saddle": {"its_unstable_mode_moves_most": "H", "hydrogen": [{"nearest_O_Å": 1.293, "next_O_Å": 2.8, "between_those_O_Å": 3.11, "nearest_O's_metals": "Zn at 1.97 Å (4 O), Zn at 2.03 Å (3 O), Zn at 2.12 Å (4 O), Zn at 2.17 Å (4 O)", "Bader_charge_e": 0.03}], "atoms_within_3.5_Å_of_the_moving_H_xyz": "H 0.00 0.00 0.00; O 0.25 0.12 -1.26; Zn -0.89 -1.26 1.36; Zn -1.72 0.62 -1.25; In 0.51 0.93 1.98; Zn 0.11 -2.00 -1.22; Zn 1.92 1.10 -0.88; O 1.39 2.36 0.57; O -0.87 -2.85 0.24; O 2.96 0.04 0.43; O 0.18 -0.96 3.05; O -1.41 2.50 -1.58; O -3.03 -0.73 -1.23; O 1.90 -2.57 -1.07; O -2.62 -0.72 2.02; Zn 0.05 -0.36 -3.37; Zn 0.16 3.31 -0.70; Zn 2.86 -1.84 0.52; O -1.29 2.01 2.54", "imaginary_wavenumber_cm⁻¹": 1351}, "end": {"hydrogen_is": "a hydroxyl", "hydrogen": [{"nearest_O_Å": 0.993, "next_O_Å": 1.76, "between_those_O_Å": 2.74, "nearest_O's_metals": "Zn at 1.96 Å (4 O), Zn at 2.02 Å (4 O), Zn at 2.17 Å (3 O)", "Bader_charge_e": 0.59}], "trapped_electrons": {"of_the_highest_filled_level": "Zn with 3 O has 14% (and gains 0.35 e), Zn with 3 O has 13% (and gains 0.40 e), In with 4 O has 8% (and gains 0.28 e)", "closest_of_those_metals": "Zn–Zn at 2.58 Å, against 3.32 in the perfect film"}}, "end_over_the_start_eV": {"r²SCAN": 0.61, "HSE06": 0.6, "DD-PBE0": 0.62, "HISS": 0.86, "HSE06, relaxed": 0.6}, "barrier_eV": {"r²SCAN": 1.25, "HSE06": 1.28, "DD-PBE0": 1.3, "HISS": 1.52, "HSE06, relaxed": 1.28}, "barrier's_range_across_methods": {"eV": 0.27, "percent_of_their_mean": 21}, "zero-point_change_eV": -0.08, "rates": {"100 °C": {"prefactor_THz": 1200.0, "log10_of_the_rate_per_second": {"r²SCAN": -1.8, "HSE06": -2.2, "DD-PBE0": -2.5, "HISS": -5.5, "HSE06, relaxed": -2.2}, "range_in_decades": 3.7, "H's_rate_over_D's": 4.6}, "250 °C": {"prefactor_THz": 320.0, "log10_of_the_rate_per_second": {"r²SCAN": 2.5, "HSE06": 2.2, "DD-PBE0": 2.0, "HISS": -0.2, "HSE06, relaxed": 2.2}, "range_in_decades": 2.6, "H's_rate_over_D's": 2.3}, "400 °C": {"prefactor_THz": 200.0, "log10_of_the_rate_per_second": {"r²SCAN": 5.0, "HSE06": 4.7, "DD-PBE0": 4.6, "HISS": 2.9, "HSE06, relaxed": 4.7}, "range_in_decades": 2.1, "H's_rate_over_D's": 1.8}}}, {"hop": "from H on metal to a hydroxyl", "saddles_on_the_way": 1, "H_moves_Å": [2.85], "film's_change": {"furthest_move": "O by 0.59 Å", "move_over_0.5_Å": "1 O", "bonds_broken": "1 In–O"}, "saddle": {"its_unstable_mode_moves_most": "H", "hydrogen": [{"nearest_O_Å": 1.514, "its_metals": "In at 1.75 Å (3 O), Zn at 2.18 Å (4 O)", "Bader_charge_e": -0.05}], "atoms_within_3.5_Å_of_the_moving_H_xyz": "H 0.00 0.00 0.00; O -0.22 -0.74 1.30; In 0.15 1.75 0.03; Zn -1.63 -1.45 0.16; O 1.86 -2.26 0.28; Zn -1.62 -0.39 2.51; Zn 1.19 -1.82 2.08; O -1.26 -2.25 -1.56; Zn -0.29 -1.11 -2.82; O -3.04 -0.15 -0.09; Zn 2.53 -1.15 -1.25; O 2.64 0.74 -1.40; O 1.83 2.21 1.32; O -1.68 2.69 0.69; O -0.08 0.86 -3.18; Zn 0.57 -3.22 -0.89", "imaginary_wavenumber_cm⁻¹": 1082}, "end": {"hydrogen_is": "a hydroxyl", "hydrogen": [{"nearest_O_Å": 0.974, "next_O_Å": 2.66, "between_those_O_Å": 2.73, "nearest_O's_metals": "Zn at 1.97 Å (5 O), Zn at 2.02 Å (4 O), Zn at 2.02 Å (4 O)", "Bader_charge_e": 0.51}], "trapped_electrons": {"of_the_highest_filled_level": "In with 3 O has 24% (and gains 0.85 e)"}}, "end_over_the_start_eV": {"r²SCAN": 0.69, "HSE06": 0.69, "DD-PBE0": 0.71, "HISS": 0.93}, "barrier_eV": {"r²SCAN": 1.65, "HSE06": 1.72, "DD-PBE0": 1.74, "HISS": 1.91, "HSE06, relaxed": 1.72}, "barrier's_range_across_methods": {"eV": 0.26, "percent_of_their_mean": 15}, "zero-point_change_eV": -0.05, "rates": {"100 °C": {"prefactor_THz": 490.0, "log10_of_the_rate_per_second": {"r²SCAN": -7.5, "HSE06": -8.6, "DD-PBE0": -8.7, "HISS": -11.1, "HSE06, relaxed": -8.5}, "range_in_decades": 3.6, "H's_rate_over_D's": 2.5}, "250 °C": {"prefactor_THz": 270.0, "log10_of_the_rate_per_second": {"r²SCAN": -1.4, "HSE06": -2.2, "DD-PBE0": -2.3, "HISS": -4.0, "HSE06, relaxed": -2.1}, "range_in_decades": 2.5, "H's_rate_over_D's": 1.8}, "400 °C": {"prefactor_THz": 220.0, "log10_of_the_rate_per_second": {"r²SCAN": 2.0, "HSE06": 1.4, "DD-PBE0": 1.3, "HISS": 0.0, "HSE06, relaxed": 1.5}, "range_in_decades": 2.0, "H's_rate_over_D's": 1.6}}, "notes": ["At the end, in r²SCAN, the highest filled level lies over the conduction edge or within 0.3 eV of it, so in a larger cell the band may take its electrons.", "At the end, relaxing in HSE06 led to another structure, with a move of 1.2 Å, so that has no value."]}], "notes": ["The search also has a saddle that r²SCAN converged from a structure to which HSE06 had carried a higher one."]}], "note_on_the_runs": "A run of rough relaxations has up to four, with the time of all and the steps of the longest.", "run_times": ["rough r²SCAN relaxations of a search, in our DFT code, 9 runs (150 atoms): 366 to 1,802 s each on 4 vCPUs (AMD EPYC, Intel Xeon).", "rough r²SCAN bands, with their saddles and descents, in our DFT code, 23 runs (150 atoms): 121 to 2,635 s each on 8 vCPUs (AMD EPYC, Intel Xeon).", "r²SCAN saddle search and single point, in our DFT code, 5 runs (150 atoms): 159 to 331 s each on 8 vCPUs (AMD EPYC, Intel Xeon).", "HSE06 saddle search and single point, in our DFT code, 4 runs (150 atoms): 26 to 63 s each on one H100.", "a rough r²SCAN saddle and its descents, in our DFT code (150 atoms): 797 s on 4 vCPUs (Intel Xeon).", "single points in HSE06, DD-PBE0, HISS, with the search for lower states, in our DFT code, 6 runs (150 atoms): 35 to 120 s each on one H100.", "r²SCAN relaxation and single point, in our DFT code, 3 runs (150 atoms): 218 to 608 s each on 8 vCPUs (Intel Xeon).", "HSE06 relaxation and single point, in our DFT code, 3 runs (150 atoms): 22 to 38 s each on one H100.", "the whole cell's rough r²SCAN force constants, by finite differences, in our DFT code, 5 runs (150 atoms): 142 to 188 s each on one H100.", "single points in r²SCAN, HSE06, DD-PBE0, HISS, with the search for lower states, in our DFT code, 2 runs (150 atoms): 38 to 45 s each on one H100."]}